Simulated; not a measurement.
{"formula": "Fr2CuCrS4", "space_group": "Fddd", "property": "plasma frequency and Fermi velocity", "method": {"name": "r²SCAN+rVV10", "program": "The DFT code and BoltzTraP2 26.3.1", "known_error": "In our tests on 28 metals, its plasma frequencies missed the measured ones by 13% in the median and were mostly too high, most of all in the magnets Fe and FeSn, at 1.7 and 2.6 times the measured."}, "notes": ["BoltzTraP2 interpolated the bands from 237 irreducible k-points. The sums over the Fermi surface are at 300 K, without spin–orbit coupling. The plasma frequency is Drude's, unscreened. All electrons are taken to have one mean free path λ, which isn't calculated. Correlations that make electrons heavier are left out.", "These are the figures of the magnetic order that is given, and can change much with that order.", "The remaining notes are on the crystal's structure and ground state.", "Nearly all the compounds of Fr from which the hull is built are copies of like elements' compounds, so a missing competing phase is likelier than usual.", "Without a U, r²SCAN+rVV10 can turn an insulating sulfide or selenide with moments into a metal, as r²SCAN did GaV₄S₈ in our tests, though most such metals had no gap in HSE06 either.", "r²SCAN+rVV10 can give a metal moments that are too large, or that the real one lacks, and can choose the wrong order."], "caution": "The crystal's structure or ground state is in some doubt; see the notes after the results.", "values": {"plasma_frequency_eV": 0.91, "rms_fermi_velocity_1e5_m_per_s": 1.37, "resistivity_times_mean_free_path_1e-16_ohm_m2": 93.2, "lowest_plasma_frequency_eV": 0.48, "highest_plasma_frequency_eV": 1.34, "resistivity_times_mean_free_path_along_best_axis_1e-16_ohm_m2": 52.4, "resistivity_times_mean_free_path_along_worst_axis_1e-16_ohm_m2": 218, "spin_polarisation_of_current_percent": 100}, "structure": {"origin_choice": 2, "cell": {"a": 5.439, "b": 14.12, "c": 24.299}, "sites": [["Fr", "16g", 0.125, 0.125, 0.301], ["Cu", "8a", 0.125, 0.125, 0.125], ["Cr", "8b", 0.125, 0.125, 0.625], ["S", "32h", 0.1065, 0.2868, 0.8251]], "relaxed_in": "r²SCAN+rVV10", "starting_structure": "a guess, made by putting other elements into another crystal's structure, with its cell estimated from like compounds, by learned potentials and a fit to DFT's volumes"}, "ground_state": {"method": "r²SCAN+rVV10", "program": "dft", "energy_above_hull_meV_per_atom": 1, "magnetic_order": "ferromagnetic"}, "notes_on_the_results": {"notes": ["The plasma frequency is 1.34 eV along a, 0.68 along c and 0.48 along b, with a root mean square of 0.91.", "The resistivity times λ is 52.4 × 10⁻¹⁶ Ω m² along a, 118 along c and 218 along b, with a harmonic mean of 93.2.", "The mean plasma frequency is 0.91 eV for the majority spin and 0.00 eV for the minority spin, which add in squares. In these sums the two spins have 0.50 and 0.00 states per eV and atom. With one relaxation time, the current's spin polarisation is 100%, in favour of the majority spin.", "The remaining notes are on the crystal's structure and ground state.", "The gap depends on the magnetic order: on the k-points of the final runs in r²SCAN+rVV10, an order with opposed spins at +5.9 meV per Cr has a gap of about 0.3 eV, where the given order has none."]}, "run_times": {"this_property": ["r²SCAN+rVV10 single point with band energies, 5 runs (16 atoms, 240 k-points, spin-polarised): from 2.1 min (bands at 237 k-points) to 5.3 min (bands at 320 k-points) on 16 vCPUs, summing to 18 min.", "BoltzTraP2, band interpolation and Boltzmann transport, 3 runs (16 atoms, 10 bands): from 3 s (42 irreducible k-points) to 4 s (237 irreducible k-points) on 4 vCPUs (AMD EPYC), summing to 11 s.", "Together these used 4.8 vCPU-hours."]}}